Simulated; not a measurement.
{"formula": "SnSbF5", "space_group": "Pbcm", "property": "phonon spectrum", "method": {"name": "harmonic phonons by finite displacements in r²SCAN+rVV10", "program": "The DFT code for the forces and phonopy 4.13 for the interpolation, with our own scripts for the force constants and sums", "known_error": "In our tests of r²SCAN on insulators without moments, the highest optical frequency at Γ, without any longitudinal shift, was typically 1.3% from the measured one (91 crystals) and the entropy at 298 K 1.2% (62), with nine in ten within about 6 and 4%, but one soft polar mode was 30% too low."}, "notes": ["The force constants are from frozen waves at 8 distinct wavevectors, on a superlattice that is at least 9 Å across.", "The LO–TO splitting is from Born charges and ε∞ found by perturbation theory with r²SCAN.", "The optical frequencies at Γ are without the shift of the longitudinal modes.", "The sums over the modes are given whether or not the crystal survives to each temperature, and leave out anharmonicity and thermal expansion.", "An instability between the calculated wavevectors could be missed, as could a weak one to a uniform strain.", "The Debye temperature is that of a Debye spectrum with the same mean frequency, and can lie far from the usual one, which rests on the sound waves.", "The dispersion's lines are in the reciprocal axes of the conventional cell, and run from Γ up to the wave that doubles the primitive cell. A point with * is interpolated, which is least sure for the lowest branches, and can make a real mode imaginary. At ζ = 0 the longitudinal modes have their shift for that direction. On a superlattice under 10 Å across, a low mode with * can be off by half or more, as one was in our test of HfVGe.", "Wavevectors q are in the reciprocal axes of the conventional cell.", "The values leave out spin–orbit coupling.", "The remaining notes are on the crystal's structure and ground state.", "The gap of a halide in r²SCAN+rVV10 is typically 25 to 35% too narrow, by our tests."], "caution": "Some of these results are doubtful; see the notes after them.", "structure": {"cell": {"a": 4.642, "b": 8.894, "c": 10.752}, "sites": [["Sn", "4c", 0.0116, 0.25, 0], ["Sb", "4d", 0.4537, 0.5211, 0.25], ["F", "4d", 0.1915, 0.693, 0.25], ["F", "8e", 0.1524, 0.0411, 0.615], ["F", "8e", 0.3649, 0.1672, 0.1094]], "relaxed_in": "r²SCAN+rVV10", "starting_structure": "a guess, made by putting other elements into another crystal's structure, and relaxing or resizing it with learned potentials"}, "values": {"has_imaginary_modes": null, "highest_frequency_cm-1": 564, "optical_frequencies_at_gamma_cm-1": [34, 41, 48, 51, 53, 56, 63, 65, 66, 72, 80, 83, 88, 90, 93, 96, 96, 97, 98, 104, 104, 108, 115, 117, 122, 128, 128, 128, 136, 139, 140, 150, 152, 157, 157, 157, 161, 168, 169, 175, 187, 195, 196, 207, 209, 210, 213, 233, 234, 238, 239, 245, 252, 264, 264, 269, 273, 280, 289, 294, 309, 322, 323, 326, 326, 335, 343, 367, 369, 384, 413, 413, 420, 432, 436, 447, 471, 529, 533, 549, 559], "highest_longitudinal_frequency_at_gamma_cm-1": 564, "frequencies_at_zone_boundary_cm-1": {"q = (1/2, 0, 0)": [2, 40, 44, 45, 46, 52, 55, 56, 60, 64, 71, 79, 80, 81, 83, 88, 96, 96, 98, 99, 102, 104, 108, 109, 109, 112, 118, 118, 124, 126, 131, 135, 141, 142, 145, 150, 153, 167, 168, 168, 168, 169, 173, 175, 196, 196, 200, 200, 210, 216, 222, 223, 230, 257, 263, 263, 265, 272, 275, 281, 285, 286, 303, 306, 308, 316, 320, 327, 338, 349, 350, 357, 373, 400, 410, 416, 416, 443, 452, 480, 535, 540, 546, 556], "q = (0, 0, 1/2)": [26, 26, 31, 31, 48, 48, 56, 56, 57, 57, 65, 65, 69, 69, 83, 83, 87, 87, 97, 97, 98, 98, 106, 106, 120, 120, 122, 122, 136, 136, 138, 138, 146, 146, 155, 155, 161, 161, 162, 162, 177, 177, 178, 178, 192, 192, 208, 208, 221, 221, 229, 229, 244, 244, 250, 250, 266, 266, 271, 271, 293, 293, 306, 306, 324, 324, 335, 335, 350, 350, 376, 376, 413, 413, 427, 427, 441, 441, 476, 476, 531, 531, 554, 554], "q = (0, 1/2, 0)": [30, 30, 36, 36, 50, 50, 53, 53, 69, 69, 73, 73, 75, 75, 77, 77, 81, 81, 85, 85, 105, 105, 114, 114, 118, 118, 120, 120, 122, 122, 140, 140, 141, 141, 147, 147, 161, 161, 166, 166, 175, 175, 184, 184, 192, 192, 208, 208, 218, 218, 241, 241, 249, 249, 253, 253, 256, 256, 273, 273, 293, 293, 305, 305, 320, 320, 334, 334, 355, 355, 376, 376, 406, 406, 420, 420, 437, 437, 447, 447, 543, 543, 558, 558], "q = (0, 1/2, 1/2)": [36, 36, 36, 36, 47, 47, 47, 47, 67, 67, 67, 67, 76, 76, 76, 76, 87, 87, 87, 87, 106, 106, 106, 106, 124, 124, 124, 124, 126, 126, 126, 126, 141, 141, 141, 141, 158, 158, 158, 158, 180, 180, 180, 180, 197, 197, 197, 197, 231, 231, 231, 231, 249, 249, 249, 249, 263, 263, 263, 263, 299, 299, 299, 299, 330, 330, 330, 330, 363, 363, 363, 363, 421, 421, 421, 421, 441, 441, 441, 441, 549, 549, 549, 549], "q = (1/2, 0, 1/2)": [38, 38, 49, 49, 49, 49, 58, 58, 70, 70, 71, 71, 75, 75, 83, 83, 93, 93, 97, 97, 104, 104, 109, 109, 111, 111, 124, 124, 127, 127, 130, 130, 136, 136, 150, 150, 155, 155, 161, 161, 172, 172, 181, 181, 198, 198, 201, 201, 212, 212, 225, 225, 239, 239, 264, 264, 275, 275, 278, 278, 286, 286, 290, 290, 328, 328, 329, 329, 334, 334, 351, 351, 373, 373, 413, 413, 447, 447, 460, 460, 537, 537, 551, 551], "q = (1/2, 1/2, 0)": [40, 40, 50, 50, 51, 51, 57, 57, 63, 63, 66, 66, 83, 83, 85, 85, 89, 89, 100, 100, 103, 103, 113, 113, 117, 117, 124, 124, 128, 128, 135, 135, 142, 142, 145, 145, 148, 148, 168, 168, 173, 173, 173, 173, 178, 178, 207, 207, 217, 217, 233, 233, 248, 248, 266, 266, 266, 266, 272, 272, 276, 276, 309, 309, 324, 324, 325, 325, 332, 332, 359, 359, 371, 371, 416, 416, 436, 436, 463, 463, 541, 541, 548, 548], "q = (1/2, 1/2, 1/2)": [46, 46, 46, 46, 54, 54, 54, 54, 69, 69, 69, 69, 84, 84, 84, 84, 90, 90, 90, 90, 106, 106, 106, 106, 123, 123, 123, 123, 128, 128, 128, 128, 139, 139, 139, 139, 162, 162, 162, 162, 175, 175, 175, 175, 193, 193, 193, 193, 227, 227, 227, 227, 252, 252, 252, 252, 271, 271, 271, 271, 291, 291, 291, 291, 320, 320, 320, 320, 355, 355, 355, 355, 388, 388, 388, 388, 454, 454, 454, 454, 544, 544, 544, 544]}, "dispersion_cm-1": {"(ζ, 0, 0)": {"ζ = 0": [0, 0, 0, 34, 41, 48, 51, 53, 56, 63, 65, 66, 72, 80, 83, 88, 90, 93, 96, 97, 98, 98, 104, 104, 110, 115, 117, 122, 128, 128, 128, 136, 139, 140, 150, 152, 157, 157, 159, 161, 168, 169, 175, 187, 196, 198, 207, 209, 210, 213, 233, 234, 238, 239, 252, 264, 264, 269, 273, 280, 289, 292, 309, 311, 322, 323, 326, 327, 335, 343, 367, 369, 384, 413, 416, 432, 436, 447, 471, 517, 529, 533, 549, 564], "ζ = 1/4*": [7, 31, 33, 41, 42, 45, 53, 57, 58, 60, 69, 69, 74, 81, 81, 85, 92, 95, 97, 101, 103, 104, 104, 106, 111, 112, 114, 121, 124, 125, 127, 133, 140, 146, 149, 152, 155, 160, 161, 164, 169, 170, 175, 181, 196, 198, 204, 205, 210, 216, 228, 233, 239, 246, 256, 262, 265, 271, 281, 281, 285, 289, 297, 310, 317, 318, 323, 327, 341, 345, 357, 364, 380, 405, 416, 416, 427, 437, 465, 498, 531, 538, 549, 560], "ζ = 1/2": [2, 40, 44, 45, 46, 52, 55, 56, 60, 64, 71, 79, 80, 81, 83, 88, 96, 96, 98, 99, 102, 104, 108, 109, 109, 112, 118, 118, 124, 126, 131, 135, 141, 142, 145, 150, 153, 167, 168, 168, 168, 169, 173, 175, 196, 196, 200, 200, 210, 216, 222, 223, 230, 257, 263, 263, 265, 272, 275, 281, 285, 286, 303, 306, 308, 316, 320, 327, 338, 349, 350, 357, 373, 400, 410, 416, 416, 443, 452, 480, 535, 540, 546, 556]}, "(0, ζ, 0)": {"ζ = 0": [0, 0, 0, 34, 41, 48, 51, 56, 63, 63, 65, 66, 72, 80, 83, 88, 90, 93, 96, 96, 97, 104, 104, 107, 109, 115, 117, 122, 128, 128, 136, 139, 140, 150, 152, 157, 157, 157, 160, 166, 168, 169, 175, 187, 195, 196, 207, 209, 210, 233, 234, 238, 239, 245, 252, 263, 264, 264, 273, 280, 289, 294, 294, 309, 322, 323, 326, 335, 343, 367, 369, 384, 406, 413, 413, 420, 432, 436, 450, 471, 533, 549, 556, 559], "ζ = 1/4*": [13, 18, 26, 42, 48, 49, 51, 57, 60, 64, 67, 67, 73, 78, 80, 81, 89, 90, 93, 96, 101, 102, 106, 106, 111, 117, 119, 121, 125, 135, 137, 139, 139, 141, 146, 157, 159, 160, 164, 165, 168, 172, 183, 184, 189, 202, 203, 208, 210, 230, 237, 239, 244, 248, 251, 256, 260, 264, 271, 278, 293, 293, 296, 309, 321, 322, 327, 341, 343, 365, 369, 382, 405, 409, 414, 426, 429, 436, 447, 463, 537, 547, 557, 559], "ζ = 1/2": [30, 30, 36, 36, 50, 50, 53, 53, 69, 69, 73, 73, 75, 75, 77, 77, 81, 81, 85, 85, 105, 105, 114, 114, 118, 118, 120, 120, 122, 122, 140, 140, 141, 141, 147, 147, 161, 161, 166, 166, 175, 175, 184, 184, 192, 192, 208, 208, 218, 218, 241, 241, 249, 249, 253, 253, 256, 256, 273, 273, 293, 293, 305, 305, 320, 320, 334, 334, 355, 355, 376, 376, 406, 406, 420, 420, 437, 437, 447, 447, 543, 543, 558, 558]}, "(0, 0, ζ)": {"ζ = 0": [0, 0, 0, 35, 41, 48, 51, 53, 56, 63, 65, 66, 77, 80, 83, 88, 93, 96, 96, 97, 98, 104, 104, 109, 109, 115, 117, 128, 128, 128, 136, 139, 140, 148, 150, 152, 157, 157, 161, 168, 169, 175, 183, 187, 195, 196, 207, 209, 210, 213, 233, 236, 239, 245, 252, 264, 264, 269, 273, 280, 289, 294, 302, 309, 323, 326, 327, 335, 343, 365, 367, 384, 413, 413, 420, 432, 436, 447, 471, 481, 529, 533, 549, 559], "ζ = 1/4*": [15, 16, 26, 33, 40, 52, 52, 54, 57, 58, 65, 69, 74, 75, 83, 88, 88, 89, 94, 95, 101, 102, 104, 113, 113, 116, 117, 130, 130, 131, 135, 143, 144, 146, 148, 155, 157, 158, 164, 167, 171, 176, 179, 183, 192, 195, 207, 209, 214, 219, 229, 235, 240, 246, 250, 259, 264, 269, 270, 275, 291, 294, 304, 308, 323, 325, 329, 340, 341, 361, 368, 382, 413, 413, 422, 431, 437, 445, 472, 480, 529, 532, 550, 557], "ζ = 1/2": [26, 26, 31, 31, 48, 48, 56, 56, 57, 57, 65, 65, 69, 69, 83, 83, 87, 87, 97, 97, 98, 98, 106, 106, 120, 120, 122, 122, 136, 136, 138, 138, 146, 146, 155, 155, 161, 161, 162, 162, 177, 177, 178, 178, 192, 192, 208, 208, 221, 221, 229, 229, 244, 244, 250, 250, 266, 266, 271, 271, 293, 293, 306, 306, 324, 324, 335, 335, 350, 350, 376, 376, 413, 413, 427, 427, 441, 441, 476, 476, 531, 531, 554, 554]}}, "density_of_states": {"bin_width_cm-1": 40, "percent_of_modes": [3, 13, 15, 14, 10, 7, 9, 6, 7, 4, 4, 4, 0, 5, 0]}, "mean_frequency_cm-1": 213, "mean_frequency_by_element_cm-1": {"Sn": 117, "Sb": 158, "F": 244}, "debye_temperature_of_the_mean_frequency_K": 409, "widest_gap_cm-1": 12, "branch_groups": [{"branches": 80, "range_cm-1": [0, 517], "kinetic_energy_percent": {"F": 71, "Sn": 15, "Sb": 14}}, {"branches": 4, "range_cm-1": [529, 564], "kinetic_energy_percent": {"F": 87, "Sb": 13}}], "zero_point_energy_meV_per_atom": 39.7, "vibrational_free_energy_meV_per_atom": {"50 K": 39, "100 K": 35, "200 K": 17, "298 K": -11, "600 K": -138, "1000 K": -365}, "vibrational_entropy_J_per_K_mol_atoms": {"50 K": 4.3, "100 K": 11.4, "200 K": 23.1, "298 K": 31.6, "600 K": 48.0, "1000 K": 60.5}, "isochoric_heat_capacity_J_per_K_mol_atoms": {"50 K": 7.0, "100 K": 13.6, "200 K": 19.9, "298 K": 22.3, "600 K": 24.2, "1000 K": 24.7}, "isochoric_specific_heat_at_298_K_J_per_g_K": 0.465, "mean_on_site_force_constant_N_per_m": {"Sn": 135, "Sb": 292, "F": 88}, "rms_displacement_along_one_axis_at_298_K_Å": null, "rms_displacement_along_one_axis_at_0_K_Å": null, "rms_displacement_by_axis_at_298_K_Å": null}, "ground_state": {"method": "r²SCAN+rVV10", "program": "dft", "energy_above_hull_meV_per_atom": 0, "magnetic_order": "none"}, "notes_on_the_results": {"notes": ["The mode of 2 cm⁻¹ at q = (1/2, 0, 0) is within the calculation's noise of zero, and so might be imaginary.", "The zone's boundary is listed only where a wave doubles the cell. The softest mode there has 67% of its kinetic energy on F and 28% on Sb. F moves furthest.", "A mode at Γ or on the zone's boundary is too soft, beside the calculation's noise, to be sure of its frequency or that it's real, so the displacements are unsettled and may be far off, and the sums at 50 to 200 K are less sure than the rest.", "The remaining notes are on the crystal's structure and ground state.", "Learned potentials relaxed some other structures of this formula and put them higher, and DFT didn't calculate them, so one may still be lower."]}, "run_times": {"this_property": ["r²SCAN+rVV10 single point (28 atoms, 32 k-points): 23 s on 4 vCPUs (AMD EPYC).", "r²SCAN+rVV10 single point, 104 runs: from 8 s (28 atoms, 32 k-points) to 49 s (56 atoms, 16 k-points) on 16 vCPUs, summing to 38 min.", "r²SCAN DFPT permittivity and Born charges with their ground state (28 atoms, 24 k-points, further k-points of its own for the field's response): 32 s on 16 vCPUs (AMD EPYC).", "phonopy, phonon spectrum and thermal properties from given force constants (28 atoms): 4 s on 4 vCPUs (AMD EPYC).", "phonopy, phonon density of states from given force constants (28 atoms): 2 s on 4 vCPUs (AMD EPYC).", "phonopy, phonon dispersion from given force constants (28 atoms): 2 s on 4 vCPUs (AMD EPYC).", "Together these used 10 vCPU-hours."]}}